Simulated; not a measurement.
{"subject": "Diffusion of Al along the Σ7 (321)[-111] symmetric tilt boundary of Cu (fcc)", "series": ["Solutes and the host's own atoms diffusing along the Σ7 (321)[-111] symmetric tilt boundary of Cu (fcc), in which the moving element changes", "Diffusion of Al along grain boundaries of Cu (fcc), in which the boundary changes", "Diffusion of Al along the Σ7 (321)[-111] symmetric tilt boundary of metals, in which the host changes"], "method": "Plane-wave PAW r²SCAN, at a cutoff of 450 eV, with no spin–orbit coupling, zero-point energy, tunnelling or entropy. The periodic cell has 200 sites and one defect, 9.1 Å from its images. Its size is fixed, as are the atoms at its second boundary, 12.2 Å away. The perfect crystal's cell has 108 sites, and meshes that are about as dense. A learned potential proposed the defect's forms and the hops between them, some of several atoms at once, within about 4.5 Å of the boundary. An optimiser of ours then relaxed on r²SCAN's forces the forms that might be lowest, and the forms and saddles of the lowest routes, aiming at 0.03 eV/Å, on 4 k-points and with a Gaussian smearing of 0.25 eV. Those runs had no spin. Hops in which atoms pass from site to site in a ring round the cell were left out. Each relaxed hop was traced from end to end, in steps that move no atom by more than about 1 Å, so a short one may have no points but its ends and its top. No frequencies were calculated. Each energy is a single point on 26 k-points, with a search for lower electronic states, extrapolated from a smearing of 0.15 eV. There the program solves a few k-points and interpolates to the rest, and the search's trials take a coarser mesh. The other methods are such single points on r²SCAN's deciding structures, on 26 k-points, scaled to their own volume of Cu: PBEsol (360 eV, lengths × 0.9964) and RPBE (360 eV, lengths × 1.0269). Lengths, charges and moments are r²SCAN's. A route is a chain of hops that carries Al on without end, at least partly along the named direction, and its migration barrier is its highest point over that defect's lowest form. A guest and its vacancy or extra atom travel together, within about half the cell's width, so routes on which they part are left out. Each activation energy counts from the lowest state in its own cell, so where the boundary binds the mover it can have a higher one than the crystal and still carry more. An activation energy adds the cost of forming that defect from the lowest state of Al in the same cell, with the host's atoms taken from or given to the perfect crystal.", "known_errors": "In random cases without a gap, a second search, twice as hard and on another potential, changed the easiest direction's value by 0.03 eV on average (2% of the mean value), and by over 0.1 eV in 4 of 32, and the other direction's by 0.02 eV on average (1% of the mean value), and by over 0.1 eV in 3 of 32. In tests, mostly of metals' grain boundaries, a new search in a cell of about twice the area changed the easiest direction's value by 0.15 eV on average (8% of the mean value), and by over 0.1 eV in 7 of 12, and the other direction's by 0.13 eV on average (6% of the mean value), and by over 0.1 eV in 3 of 11. One ordered boundary or interface at 0 K isn't a real one, which is more disordered and has many routes.", "lab_check": "This sort missed its lab check, of activation energies in metals. Differences between guests in one metal were off by 0.41 eV, or 148% of their measured size. Differences between metals' self-diffusion were off by 0.50 eV, or 54% of their measured size. Most guests' measurements are of the triple product, which includes segregation, and were compared with the route's top over the guest in the perfect crystal. The median of three of our higher-energy boundaries stood for a polycrystal. Each was taken in its easiest direction, though a real polycrystal needs the harder ones too.", "clean_boundary": {"method": "r²SCAN", "crystal": "fcc", "sigma": 7, "disorientation_deg": 38.21, "energy_J_m2": 0.951, "excess_volume_A": 0.25, "work_of_separation_J_m2": 2.79, "roomiest_hole_radius_A": 1.97, "roomiest_hole_radius_in_the_bulk_A": 1.79, "repeat_in_coincidence_cells": 1, "found_by": "A search of 1,609 trials on interatomic potentials, ranked by the learned PET-MAD, varied the grains' slide, the boundary's number of atoms and its repeat, at the crystal's composition. r²SCAN relaxed the lowest candidates, and this is the lowest of those that ended soundly, or the simplest that ties with it."}, "in_the_perfect_crystal": [{"defect": "Al on a site", "searched": {"PET-MAD": {"starts": 5, "forms": 1}, "r²SCAN": {"forms": 1}}, "forms": [{"form": "A", "Al": {"neighbours_A": {"Cu": [2.54, 2.54, 2.54, 2.54, 2.54, 2.54, 2.54, 2.55, 2.55, 2.55, 2.55, 2.55]}, "next_atom_beyond_those_A": 3.58, "Voronoi_volume_A3": 11.7, "from_the_nearest_Cu_site_A": 0.0, "Bader_charge_e": 1.75}, "over_the_lowest_form_eV": {"r²SCAN": 0.0}}], "lowest_form_over_the_lowest_state_of_Al_here_eV": {"r²SCAN": 0.0, "PBEsol": 0.0, "RPBE": 0.0}}, {"defect": "Al in place of Cu, with one Cu vacancy", "searched": {"PET-MAD": {"starts": 20, "forms": 8, "paths": 22}, "r²SCAN": {"forms": 8, "paths": 2, "further_tops_looked_at": 5}}, "forms": [{"form": "A", "Al": {"neighbours_A": {"Cu": [2.51, 2.51, 2.51, 2.51, 2.53, 2.53, 2.57, 2.57, 2.57, 2.57, 2.6]}, "next_atom_beyond_those_A": 3.49, "Voronoi_volume_A3": 12.6, "from_the_nearest_Cu_site_A": 0.07, "Bader_charge_e": 1.7}, "emptiest_Cu_site_before_it_was_emptied": {"neighbours_A": {"Cu": [2.53, 2.53, 2.53, 2.53, 2.53, 2.53, 2.53, 2.53, 2.53, 2.53, 2.53, 2.53]}, "next_atom_beyond_those_A": 3.58, "Voronoi_volume_A3": 11.4}, "nearest_atom_to_that_site_now_A": 2.46, "Al_to_that_A": 2.46, "over_the_lowest_form_eV": {"r²SCAN": 0.0}}, {"form": "B", "Al": {"neighbours_A": {"Cu": [2.54, 2.54, 2.54, 2.54, 2.54, 2.54, 2.54, 2.54, 2.55, 2.55, 2.55, 2.55]}, "next_atom_beyond_those_A": 3.58, "Voronoi_volume_A3": 11.6, "from_the_nearest_Cu_site_A": 0.02, "Bader_charge_e": 1.76}, "emptiest_Cu_site_before_it_was_emptied": {"neighbours_A": {"Cu": [2.53, 2.53, 2.53, 2.53, 2.53, 2.53, 2.53, 2.53, 2.53, 2.53, 2.53, 2.53]}, "next_atom_beyond_those_A": 3.58, "Voronoi_volume_A3": 11.4}, "nearest_atom_to_that_site_now_A": 2.49, "Al_to_that_A": 3.56, "over_the_lowest_form_eV": {"r²SCAN": 0.02}}], "lowest_form_over_the_lowest_state_of_Al_here_eV": {"r²SCAN": 1.13, "PBEsol": 1.2, "RPBE": 0.98}, "main_hops": [{"hop": 1, "between_forms": ["A", "A"], "atoms_that_move_A": [["Al", 2.38]], "Al_at_the_top": {"neighbours_A": {"Cu": [2.35, 2.35, 2.35, 2.35, 2.73, 2.73, 2.73, 2.73]}, "next_atom_beyond_those_A": 3.31, "Voronoi_volume_A3": 14.5, "Bader_charge_e": 1.72}, "top_over_its_two_ends_eV": {"r²SCAN": [0.68, 0.68]}, "top_over_the_lowest_form_eV": {"r²SCAN": 0.68}}, {"hop": 2, "between_forms": ["A", "B"], "atoms_that_move_A": [["Cu", 2.46]], "Cu_at_the_top": {"neighbours_A": {"Cu": [2.33, 2.34, 2.35, 2.35, 2.7, 2.72, 2.74], "Al": [2.7]}, "next_atom_beyond_those_A": 3.3, "Voronoi_volume_A3": 14.4, "Bader_charge_e": 0.02}, "top_over_its_two_ends_eV": {"r²SCAN": [0.76, 0.74]}, "top_over_the_lowest_form_eV": {"r²SCAN": 0.76}}], "lowest_route_in_any_direction": {"hops_in_a_repeat": 7, "repeat_A": 2.53, "highest_hop": 2, "migration_barrier_eV": {"r²SCAN": 0.76, "PBEsol": 0.78, "RPBE": 0.65}}}, {"defect": "Al as an interstitial, or on a site beside an interstitial Cu atom", "not_calculated": "The learned potential put this defect's forms, and any routes that it found, over 1 eV above another's."}], "at_the_boundary": [{"defect": "Al on a site", "searched": {"PET-MAD": {"starts": 35, "forms": 19}, "r²SCAN": {"forms": 5}}, "forms": [{"form": "A", "Al": {"height_A": 0.71, "neighbours_A": {"Cu": [2.48, 2.57, 2.58, 2.59, 2.6, 2.61, 2.64, 2.67, 2.76, 2.82, 2.87, 2.88, 3.07]}, "next_atom_beyond_those_A": 3.35, "Voronoi_volume_A3": 13.5, "from_the_nearest_Cu_site_A": 0.1, "Bader_charge_e": 1.53}, "over_the_lowest_form_eV": {"r²SCAN": 0.0}}, {"form": "B", "Al": {"height_A": 0.5, "neighbours_A": {"Cu": [2.46, 2.48, 2.49, 2.58, 2.58, 2.6, 2.62, 2.63, 2.63, 2.67, 2.68, 2.86]}, "next_atom_beyond_those_A": 3.5, "Voronoi_volume_A3": 12.6, "from_the_nearest_Cu_site_A": 0.04, "Bader_charge_e": 1.64}, "over_the_lowest_form_eV": {"r²SCAN": 0.03}}, {"form": "C", "Al": {"height_A": 1.79, "neighbours_A": {"Cu": [2.5, 2.5, 2.52, 2.52, 2.58, 2.58, 2.62, 2.64, 2.66, 2.7, 2.76, 2.76]}, "next_atom_beyond_those_A": 3.1, "Voronoi_volume_A3": 12.6, "from_the_nearest_Cu_site_A": 0.05, "Bader_charge_e": 1.66}, "over_the_lowest_form_eV": {"r²SCAN": 0.04}}], "lowest_form_over_the_lowest_state_of_Al_here_eV": {"r²SCAN": 0.0, "PBEsol": 0.0, "RPBE": 0.0}}, {"defect": "Al in place of Cu, with one Cu vacancy", "searched": {"PET-MAD": {"starts": 292, "forms": 244, "paths": 207}, "r²SCAN": {"forms": 11, "paths": 4, "further_tops_looked_at": 4}}, "forms": [{"form": "A", "Al": {"height_A": 0.59, "neighbours_A": {"Cu": [2.51, 2.52, 2.61, 2.67, 2.7, 2.71, 2.71, 2.73, 2.73, 2.85, 2.95, 2.97, 2.99, 3.17]}, "next_atom_beyond_those_A": 3.5, "Voronoi_volume_A3": 14.2, "from_the_nearest_Cu_site_A": 0.29, "Bader_charge_e": 1.38}, "emptiest_Cu_site_before_it_was_emptied": {"height_A": 0.41, "neighbours_A": {"Cu": [2.31, 2.35, 2.36, 2.4, 2.44, 2.45, 2.46, 2.48, 2.61, 2.81]}, "next_atom_beyond_those_A": 3.28, "Voronoi_volume_A3": 11.3}, "nearest_atom_to_that_site_now_A": 1.97, "Al_to_that_A": 2.25, "over_the_lowest_form_eV": {"r²SCAN": 0.0}}, {"form": "B", "Al": {"height_A": 0.71, "neighbours_A": {"Cu": [2.46, 2.56, 2.57, 2.57, 2.58, 2.6, 2.64, 2.66, 2.75, 2.8, 2.81, 2.85, 3.08]}, "next_atom_beyond_those_A": 3.28, "Voronoi_volume_A3": 13.3, "from_the_nearest_Cu_site_A": 0.13, "Bader_charge_e": 1.55}, "emptiest_Cu_site_before_it_was_emptied": {"height_A": 0.41, "neighbours_A": {"Cu": [2.31, 2.35, 2.36, 2.4, 2.44, 2.45, 2.46, 2.48, 2.61, 2.81]}, "next_atom_beyond_those_A": 3.28, "Voronoi_volume_A3": 11.3}, "nearest_atom_to_that_site_now_A": 2.0, "Al_to_that_A": 3.42, "over_the_lowest_form_eV": {"r²SCAN": 0.01}}, {"form": "C", "Al": {"height_A": 0.69, "neighbours_A": {"Cu": [2.48, 2.52, 2.54, 2.56, 2.57, 2.6, 2.6, 2.66, 2.74, 2.81, 2.82]}, "next_atom_beyond_those_A": 3.18, "Voronoi_volume_A3": 13.6, "from_the_nearest_Cu_site_A": 0.41, "Bader_charge_e": 1.52}, "emptiest_Cu_site_before_it_was_emptied": {"height_A": 0.41, "neighbours_A": {"Cu": [2.31, 2.35, 2.36, 2.4, 2.44, 2.45, 2.46, 2.48, 2.61, 2.81]}, "next_atom_beyond_those_A": 3.28, "Voronoi_volume_A3": 11.3}, "nearest_atom_to_that_site_now_A": 1.98, "Al_to_that_A": 1.98, "over_the_lowest_form_eV": {"r²SCAN": 0.02}}, {"form": "D", "Al": {"height_A": 0.93, "neighbours_A": {"Cu": [2.37, 2.45, 2.47, 2.51, 2.55, 2.58, 2.59, 2.61, 2.68, 2.8, 2.89, 2.97]}, "next_atom_beyond_those_A": 3.34, "Voronoi_volume_A3": 12.6, "from_the_nearest_Cu_site_A": 0.14, "Bader_charge_e": 1.69}, "emptiest_Cu_site_before_it_was_emptied": {"height_A": 0.41, "neighbours_A": {"Cu": [2.31, 2.35, 2.36, 2.4, 2.44, 2.45, 2.46, 2.48, 2.61, 2.81]}, "next_atom_beyond_those_A": 3.28, "Voronoi_volume_A3": 11.3}, "nearest_atom_to_that_site_now_A": 1.97, "Al_to_that_A": 4.44, "over_the_lowest_form_eV": {"r²SCAN": 0.13}}, {"form": "E", "Al": {"height_A": 0.66, "neighbours_A": {"Cu": [2.34, 2.42, 2.46, 2.48, 2.48, 2.48, 2.5, 2.53, 2.69, 2.76]}, "next_atom_beyond_those_A": 3.36, "Voronoi_volume_A3": 12.2, "from_the_nearest_Cu_site_A": 0.03, "Bader_charge_e": 1.67}, "emptiest_Cu_site_before_it_was_emptied": {"height_A": 0.41, "neighbours_A": {"Cu": [2.31, 2.35, 2.36, 2.4, 2.44, 2.45, 2.46, 2.48, 2.61, 2.81]}, "next_atom_beyond_those_A": 3.28, "Voronoi_volume_A3": 11.3}, "nearest_atom_to_that_site_now_A": 1.97, "Al_to_that_A": 2.64, "over_the_lowest_form_eV": {"r²SCAN": 0.19}}, {"form": "F", "Al": {"height_A": 0.68, "neighbours_A": {"Cu": [2.41, 2.43, 2.49, 2.49, 2.64, 2.77, 2.8, 2.82, 2.9, 2.98]}, "next_atom_beyond_those_A": 3.03, "Voronoi_volume_A3": 14.5, "from_the_nearest_Cu_site_A": 0.65, "Bader_charge_e": 1.55}, "emptiest_Cu_site_before_it_was_emptied": {"height_A": 0.66, "neighbours_A": {"Cu": [2.36, 2.43, 2.44, 2.45, 2.45, 2.5, 2.51, 2.51, 2.61, 2.69, 2.82]}, "next_atom_beyond_those_A": 3.4, "Voronoi_volume_A3": 11.8}, "nearest_atom_to_that_site_now_A": 1.88, "Al_to_that_A": 1.88, "over_the_lowest_form_eV": {"r²SCAN": 0.44}}], "lowest_form_over_the_lowest_state_of_Al_here_eV": {"r²SCAN": 0.32, "PBEsol": 0.33, "RPBE": 0.27}, "main_hops": [{"hop": 1, "between_forms": ["E", "F"], "atoms_that_move_A": [["Cu", 2.37], ["Cu", 1.94], ["Al", 1.89]], "Al_at_the_top": {"height_A": 0.71, "neighbours_A": {"Cu": [2.37, 2.41, 2.42, 2.47, 2.47, 2.51, 2.52, 2.58, 2.69]}, "next_atom_beyond_those_A": 2.96, "Voronoi_volume_A3": 12.6, "Bader_charge_e": 1.68}, "top_over_its_two_ends_eV": {"r²SCAN": [0.53, 0.28]}, "top_over_the_lowest_form_eV": {"r²SCAN": 0.72}}, {"hop": 2, "between_forms": ["D", "one that isn't listed"], "atoms_that_move_A": [["Cu", 2.5], ["Cu", 2.32]], "Cu_at_the_top": {"height_A": 0.46, "neighbours_A": {"Cu": [2.26, 2.3, 2.44, 2.51, 2.54, 2.6, 2.62, 2.62]}, "next_atom_beyond_those_A": 2.95, "Voronoi_volume_A3": 12.8, "Bader_charge_e": 0.03}, "top_over_the_lowest_form_eV": {"r²SCAN": 0.78}}, {"hop": 3, "between_forms": ["D", "F"], "atoms_that_move_A": [["Cu", 2.38], ["Cu", 2.37]], "Cu_at_the_top": {"height_A": 0.31, "neighbours_A": {"Cu": [2.32, 2.37, 2.38, 2.45, 2.59, 2.6, 2.63, 2.84, 2.84]}, "next_atom_beyond_those_A": 3.12, "Voronoi_volume_A3": 13.6, "Bader_charge_e": 0.02}, "top_over_its_two_ends_eV": {"r²SCAN": [0.67, 0.36]}, "top_over_the_lowest_form_eV": {"r²SCAN": 0.8}}], "lowest_route_along_[-111]": {"hops_in_a_repeat": 4, "repeat_A": {"[-111]": 2.06, "[1-45]": 3.86}, "highest_hop": 3, "migration_barrier_eV": {"r²SCAN": 0.8, "PBEsol": 0.85, "RPBE": 0.67}}, "lowest_route_along_[1-45]": {"hops_in_a_repeat": 4, "repeat_A": {"[-111]": 2.06, "[1-45]": 3.86}, "highest_hop": 3, "migration_barrier_eV": {"r²SCAN": 0.8, "PBEsol": 0.85, "RPBE": 0.67}}}, {"defect": "Al as an interstitial, or on a site beside an interstitial Cu atom", "searched": {"PET-MAD": {"starts": 248, "forms": 56, "paths": 511}, "r²SCAN": {"forms": 9, "paths": 3, "further_tops_looked_at": 1}}, "forms": [{"form": "A", "Al": {"height_A": 0.47, "neighbours_A": {"Cu": [2.49, 2.51, 2.52, 2.61, 2.64, 2.67, 2.67, 2.69, 2.72, 2.75, 2.76, 2.77, 2.77]}, "next_atom_beyond_those_A": 3.58, "Voronoi_volume_A3": 13.0, "from_the_nearest_Cu_site_A": 0.1, "Bader_charge_e": 1.57}, "Cu_atom_farthest_off_a_site": {"height_A": 0.65, "neighbours_A": {"Cu": [2.21, 2.29, 2.31, 2.4, 2.44, 2.46, 2.47, 2.54, 2.59], "Al": [2.69]}, "next_atom_beyond_those_A": 3.13, "Voronoi_volume_A3": 10.9, "from_the_nearest_Cu_site_A": 1.5}, "Al_to_that_A": 2.69, "host_atoms_well_off_their_sites": 1, "over_the_lowest_form_eV": {"r²SCAN": 0.0}}, {"form": "B", "Al": {"height_A": 0.52, "neighbours_A": {"Cu": [2.45, 2.49, 2.53, 2.6, 2.6, 2.61, 2.61, 2.61, 2.64, 2.7, 2.73, 2.8, 2.85]}, "next_atom_beyond_those_A": 3.69, "Voronoi_volume_A3": 12.4, "from_the_nearest_Cu_site_A": 0.03, "Bader_charge_e": 1.63}, "Cu_atom_farthest_off_a_site": {"height_A": 0.65, "neighbours_A": {"Cu": [2.2, 2.3, 2.3, 2.39, 2.45, 2.48, 2.49, 2.51, 2.68], "Al": [2.61]}, "next_atom_beyond_those_A": 3.1, "Voronoi_volume_A3": 10.9, "from_the_nearest_Cu_site_A": 1.5}, "Al_to_that_A": 2.61, "host_atoms_well_off_their_sites": 1, "over_the_lowest_form_eV": {"r²SCAN": 0.01}}, {"form": "C", "Al": {"height_A": 1.81, "neighbours_A": {"Cu": [2.49, 2.5, 2.54, 2.55, 2.59, 2.61, 2.62, 2.62, 2.66, 2.71, 2.78, 2.82]}, "next_atom_beyond_those_A": 3.1, "Voronoi_volume_A3": 12.8, "from_the_nearest_Cu_site_A": 0.09, "Bader_charge_e": 1.6}, "Cu_atom_farthest_off_a_site": {"height_A": 0.65, "neighbours_A": {"Cu": [2.2, 2.29, 2.3, 2.4, 2.45, 2.46, 2.48, 2.52, 2.57, 2.68]}, "next_atom_beyond_those_A": 3.12, "Voronoi_volume_A3": 10.8, "from_the_nearest_Cu_site_A": 1.5}, "Al_to_that_A": 3.34, "host_atoms_well_off_their_sites": 1, "over_the_lowest_form_eV": {"r²SCAN": 0.03}}, {"form": "D", "Al": {"height_A": 1.66, "neighbours_A": {"Cu": [2.42, 2.48, 2.52, 2.52, 2.52, 2.56, 2.57, 2.57, 2.57, 2.59, 2.64]}, "next_atom_beyond_those_A": 3.5, "Voronoi_volume_A3": 12.2, "from_the_nearest_Cu_site_A": 0.03, "Bader_charge_e": 1.7}, "Cu_atom_farthest_off_a_site": {"height_A": 0.65, "neighbours_A": {"Cu": [2.2, 2.3, 2.3, 2.39, 2.44, 2.47, 2.49, 2.52, 2.6, 2.64]}, "next_atom_beyond_those_A": 3.13, "Voronoi_volume_A3": 10.8, "from_the_nearest_Cu_site_A": 1.5}, "Al_to_that_A": 3.51, "host_atoms_well_off_their_sites": 1, "over_the_lowest_form_eV": {"r²SCAN": 0.11}}, {"form": "E", "Al": {"height_A": 1.67, "neighbours_A": {"Cu": [2.43, 2.49, 2.5, 2.5, 2.52, 2.53, 2.56, 2.57, 2.58, 2.6, 2.62]}, "next_atom_beyond_those_A": 3.38, "Voronoi_volume_A3": 12.1, "from_the_nearest_Cu_site_A": 0.02, "Bader_charge_e": 1.73}, "Cu_atom_farthest_off_a_site": {"height_A": 0.65, "neighbours_A": {"Cu": [2.2, 2.29, 2.31, 2.39, 2.44, 2.46, 2.47, 2.53, 2.57, 2.7]}, "next_atom_beyond_those_A": 3.13, "Voronoi_volume_A3": 10.8, "from_the_nearest_Cu_site_A": 1.5}, "Al_to_that_A": 3.38, "host_atoms_well_off_their_sites": 1, "over_the_lowest_form_eV": {"r²SCAN": 0.11}}, {"form": "F", "Al": {"height_A": 1.48, "neighbours_A": {"Cu": [2.21, 2.36, 2.39, 2.44, 2.49, 2.5, 2.51, 2.64, 2.67, 2.67]}, "next_atom_beyond_those_A": 3.17, "Voronoi_volume_A3": 11.8, "from_the_nearest_Cu_site_A": 0.68, "Bader_charge_e": 1.82}, "Cu_atom_farthest_off_a_site": {"height_A": 0.71, "neighbours_A": {"Al": [2.21], "Cu": [2.28, 2.28, 2.41, 2.41, 2.45, 2.48, 2.53, 2.59, 2.68]}, "next_atom_beyond_those_A": 3.08, "Voronoi_volume_A3": 10.7, "from_the_nearest_Cu_site_A": 1.57}, "Al_to_that_A": 2.21, "host_atoms_well_off_their_sites": 1, "over_the_lowest_form_eV": {"r²SCAN": 0.25}}], "lowest_form_over_the_lowest_state_of_Al_here_eV": {"r²SCAN": 0.52, "PBEsol": 0.56, "RPBE": 0.46}, "main_hops": [{"hop": 1, "between_forms": ["F", "D"], "atoms_that_move_A": [["Cu", 2.53], ["Al", 2.44], ["Cu", 1.48], ["Cu", 1.47]], "Al_at_the_top": {"height_A": 1.49, "neighbours_A": {"Cu": [2.3, 2.32, 2.45, 2.46, 2.48, 2.57, 2.6, 2.63, 2.63]}, "next_atom_beyond_those_A": 3.1, "Voronoi_volume_A3": 12.6, "Bader_charge_e": 1.77}, "top": "A saddle that converged only to 0.13 eV/Å.", "top_over_its_two_ends_eV": {"r²SCAN": [0.54, 0.68]}, "top_over_the_lowest_form_eV": {"r²SCAN": 0.79}}, {"hop": 2, "between_forms": ["E", "D"], "atoms_that_move_A": [["Cu", 2.48], ["Cu", 2.4], ["Cu", 0.84], ["Cu", 0.83]], "Cu_at_the_top": {"height_A": 0.53, "neighbours_A": {"Cu": [2.25, 2.29, 2.34, 2.38, 2.57, 2.63, 2.65, 2.83], "Al": [2.54]}, "next_atom_beyond_those_A": 3.09, "Voronoi_volume_A3": 12.5, "Bader_charge_e": -0.15}, "top_over_its_two_ends_eV": {"r²SCAN": [0.85, 0.86]}, "top_over_the_lowest_form_eV": {"r²SCAN": 0.96}}], "lowest_route_along_[-111]": {"hops_in_a_repeat": 3, "repeat_A": {"[-111]": 2.06, "[1-45]": 3.86}, "highest_hop": 2, "migration_barrier_eV": {"r²SCAN": 0.96, "PBEsol": 1.01, "RPBE": 0.81}}, "lowest_route_along_[1-45]": {"hops_in_a_repeat": 3, "repeat_A": {"[-111]": 2.06, "[1-45]": 3.86}, "highest_hop": 2, "migration_barrier_eV": {"r²SCAN": 0.96, "PBEsol": 1.01, "RPBE": 0.81}}}], "result": {"in the perfect crystal": {"carried_in_r²SCAN_by": "Al in place of Cu, with one Cu vacancy", "activation_energy_eV": {"r²SCAN": 1.88, "PBEsol": 1.98, "RPBE": 1.63}}, "along [-111]": {"carried_in_r²SCAN_by": "Al in place of Cu, with one Cu vacancy", "activation_energy_eV": {"r²SCAN": 1.11, "PBEsol": 1.18, "RPBE": 0.94}}, "along [1-45]": {"carried_in_r²SCAN_by": "Al in place of Cu, with one Cu vacancy", "activation_energy_eV": {"r²SCAN": 1.11, "PBEsol": 1.18, "RPBE": 0.94}}, "segregation_energy_eV_negative_if_bound": {"r²SCAN": -0.13, "PBEsol": -0.18, "RPBE": -0.07}, "easiest_top_over_the_lowest_state_in_the_perfect_crystal_eV": {"r²SCAN": 0.98, "PBEsol": 1.0, "RPBE": 0.86}, "easiest_direction_less_the_perfect_crystal_eV": {"r²SCAN": -0.77, "PBEsol": -0.8, "RPBE": -0.7}, "agreement": "The methods agree on the sign. In r²SCAN, PBEsol and RPBE the activation energy is lower along the boundary. They span 0.10 eV, or 13% of the largest.", "with_the_segregation_energy_counted": {"about": "That difference plus the segregation energy is the change in the activation energy of the flux of Al, while it's dilute and in equilibrium with the perfect crystal. A strongly bound one soon fills its sites, and then gains less.", "easiest_direction_less_the_perfect_crystal_eV": {"r²SCAN": -0.9, "PBEsol": -0.98, "RPBE": -0.77}, "agreement": "The methods agree on the sign. In r²SCAN, PBEsol and RPBE that flux has a lower activation energy along the boundary. They span 0.21 eV, or 21% of the largest."}, "log10_rates": {"about": "The common logarithm of (kT/h) exp(−E/kT), per second, with that activation energy as E. The prefactor is assumed, and entropies and correlation are left out, so it may be off by a few powers of ten.", "at_100_C": {"easiest direction": {"r²SCAN": -2.1, "PBEsol": -3.0, "RPBE": 0.2, "spread": 3.2}, "perfect crystal": {"r²SCAN": -12.5, "PBEsol": -13.9, "RPBE": -9.1, "spread": 4.8}}, "at_400_C": {"easiest direction": {"r²SCAN": 4.8, "PBEsol": 4.3, "RPBE": 6.1, "spread": 1.8}, "perfect crystal": {"r²SCAN": -0.9, "PBEsol": -1.7, "RPBE": 0.9, "spread": 2.6}}}}, "structures": {"of": "Al in place of Cu, with one Cu vacancy, at the boundary, relaxed in r²SCAN", "cell_A": [[8.2576, -3.8621, 0.0], [8.2576, 7.7243, 0.0], [0.0, 0.0, 24.3917]], "boundary_at_z_A": 12.2, "symbols": "Cu Cu Cu Cu Cu Cu Cu Cu Cu Cu Cu Cu Cu Cu Cu Cu Cu Cu Cu Cu Cu Cu Cu Cu Cu Cu Cu Cu Cu Cu Cu Cu Cu Cu Cu Cu Cu Cu Cu Cu Cu Cu Cu Cu Cu Cu Cu Cu Cu Cu Cu Cu Cu Cu Cu Cu Cu Cu Cu Cu Cu Cu Cu Cu Cu Cu Cu Cu Cu Cu Cu Cu Cu Cu Cu Cu Cu Cu Cu Cu Cu Cu Cu Cu Cu Cu Cu Cu Cu Cu Cu Cu Cu Cu Cu Cu Cu Cu Cu Cu Cu Cu Cu Cu Cu Cu Cu Cu Cu Cu Cu Cu Cu Cu Cu Cu Cu Cu Cu Cu Cu Cu Cu Cu Cu Cu Cu Cu Cu Cu Cu Cu Cu Cu Cu Cu Cu Cu Cu Cu Cu Cu Cu Cu Cu Cu Cu Cu Cu Cu Cu Cu Cu Cu Cu Cu Cu Cu Cu Cu Cu Cu Cu Cu Cu Cu Cu Cu Cu Cu Cu Cu Cu Cu Cu Cu Cu Cu Cu Cu Cu Cu Cu Cu Cu Cu Cu Cu Cu Cu Cu Cu Cu Cu Cu Cu Cu Cu Al", "lowest_form_A": [[3.16, 2.96, 0.66], [1.23, 4.42, 1.05], [1.23, 1.7, 1.67], [-0.83, 3.09, 1.84], [2.9, 2.94, 22.71], [2.79, 5.34, 23.58], [-1.18, 4.05, 23.87], [0.8, 2.63, 23.99], [9.36, 2.96, 0.66], [7.43, 4.42, 1.05], [7.43, 1.7, 1.67], [5.36, 3.09, 1.84], [9.1, 2.94, 22.71], [8.98, 5.34, 23.58], [5.01, 4.05, 23.87], [6.99, 2.63, 23.99], [7.29, 6.82, 0.66], [5.36, 8.28, 1.05], [5.36, 5.57, 1.67], [3.3, 6.95, 1.84], [7.03, 6.8, 22.71], [6.92, 9.2, 23.58], [2.94, 7.92, 23.87], [4.93, 6.49, 23.99], [13.49, 6.82, 0.66], [11.56, 8.28, 1.05], [11.56, 5.57, 1.67], [9.49, 6.95, 1.84], [13.23, 6.8, 22.71], [13.11, 9.2, 23.58], [9.14, 7.92, 23.87], [11.12, 6.49, 23.99], [3.3, 4.55, 2.51], [1.25, 5.94, 3.02], [1.21, 3.45, 3.42], [-0.84, 4.78, 3.96], [-0.84, 2.33, 4.39], [3.27, 3.73, 4.9], [1.21, 5.09, 5.39], [1.2, 2.61, 5.82], [-0.87, 3.97, 6.33], [3.26, 5.38, 6.83], [1.2, 6.77, 7.29], [1.18, 4.25, 7.78], [1.18, 1.77, 8.19], [-0.89, 3.13, 8.74], [3.21, 4.57, 9.27], [1.19, 5.97, 9.6], [1.15, 3.34, 10.17], [-0.91, 4.78, 10.52], [3.21, 3.7, 11.69], [1.2, 5.11, 11.78], [-1.11, 4.76, 12.86], [0.88, 3.3, 13.24], [0.84, 6.02, 13.87], [2.9, 4.62, 14.06], [-1.21, 3.15, 14.66], [0.85, 1.78, 15.22], [0.85, 4.27, 15.61], [2.91, 2.94, 16.15], [2.9, 5.4, 16.56], [-1.22, 3.99, 17.06], [0.84, 2.63, 17.57], [0.84, 5.12, 18.0], [2.91, 3.76, 18.51], [-1.22, 2.36, 18.99], [0.84, 0.96, 19.46], [0.84, 3.47, 19.95], [0.85, 5.96, 20.37], [2.9, 4.59, 20.9], [-1.21, 3.16, 21.44], [0.82, 1.77, 21.79], [0.84, 4.36, 22.32], [9.49, 4.54, 2.51], [7.44, 5.94, 3.01], [7.4, 3.45, 3.42], [5.35, 4.79, 3.96], [5.36, 2.33, 4.39], [9.47, 3.72, 4.91], [7.41, 5.1, 5.38], [7.4, 2.61, 5.83], [5.34, 3.98, 6.34], [9.46, 5.37, 6.82], [7.39, 6.77, 7.27], [7.39, 4.27, 7.78], [7.37, 1.77, 8.2], [5.32, 3.15, 8.74], [9.43, 4.58, 9.28], [7.38, 5.98, 9.61], [7.37, 3.37, 10.14], [5.29, 4.82, 10.52], [5.42, 2.42, 11.41], [9.38, 3.69, 11.68], [7.4, 5.12, 11.78], [5.08, 4.82, 12.86], [7.03, 3.31, 13.23], [7.02, 6.05, 13.86], [9.07, 4.63, 14.05], [4.98, 3.18, 14.67], [7.01, 1.78, 15.19], [7.05, 4.28, 15.6], [9.11, 2.94, 16.14], [9.11, 5.39, 16.57], [4.98, 4.01, 17.06], [7.04, 2.63, 17.55], [7.05, 5.12, 18.0], [9.11, 3.75, 18.5], [4.97, 2.36, 18.98], [7.03, 0.96, 19.44], [7.03, 3.47, 19.94], [7.04, 5.96, 20.38], [9.1, 4.58, 20.9], [4.99, 3.16, 21.44], [7.02, 1.77, 21.79], [7.03, 4.36, 22.32], [7.42, 8.41, 2.5], [5.38, 9.8, 3.02], [5.34, 7.31, 3.43], [3.29, 8.64, 3.96], [3.29, 6.2, 4.4], [7.4, 7.58, 4.89], [5.34, 8.96, 5.4], [5.34, 6.48, 5.84], [3.28, 7.84, 6.35], [7.39, 9.23, 6.81], [5.32, 10.61, 7.33], [5.33, 8.13, 7.83], [5.31, 5.66, 8.22], [3.27, 7.01, 8.78], [7.35, 8.43, 9.27], [5.32, 7.3, 10.28], [3.27, 8.67, 10.57], [3.34, 6.26, 11.42], [7.33, 7.56, 11.71], [5.35, 9.79, 9.79], [2.99, 8.61, 12.87], [5.07, 7.32, 12.97], [5.08, 9.79, 13.55], [7.1, 8.48, 14.08], [2.94, 7.02, 14.65], [4.96, 5.68, 15.16], [5.02, 8.15, 15.49], [7.05, 6.8, 16.15], [7.04, 9.25, 16.57], [2.94, 7.87, 17.04], [4.98, 6.5, 17.53], [4.98, 8.98, 17.96], [7.04, 7.61, 18.51], [2.92, 6.22, 18.98], [4.97, 4.83, 19.44], [4.97, 7.34, 19.93], [4.98, 9.82, 20.36], [7.03, 8.45, 20.91], [2.92, 7.02, 21.44], [4.95, 5.63, 21.79], [4.97, 8.22, 22.32], [13.62, 8.4, 2.51], [11.57, 9.81, 3.01], [11.53, 7.31, 3.42], [9.48, 8.64, 3.95], [9.49, 6.19, 4.39], [13.59, 7.58, 4.92], [11.53, 8.96, 5.37], [11.53, 6.47, 5.84], [9.46, 7.84, 6.32], [13.58, 9.23, 6.82], [11.52, 10.63, 7.27], [11.51, 8.12, 7.76], [11.53, 5.64, 8.24], [9.45, 7.01, 8.72], [13.53, 8.42, 9.26], [11.5, 9.83, 9.59], [11.49, 7.24, 10.15], [9.4, 8.64, 10.53], [9.56, 6.25, 11.44], [13.48, 7.57, 11.67], [11.51, 8.99, 11.77], [9.24, 8.61, 12.88], [11.22, 7.16, 13.21], [11.19, 9.87, 13.88], [13.23, 8.46, 14.04], [9.13, 7.02, 14.7], [11.19, 5.64, 15.16], [11.18, 8.13, 15.61], [13.24, 6.77, 16.02], [13.22, 9.24, 16.55], [9.11, 7.86, 17.09], [11.18, 6.49, 17.53], [11.17, 8.98, 18.0], [13.23, 7.6, 18.47], [9.11, 6.22, 18.99], [11.17, 4.83, 19.44], [11.16, 7.33, 19.93], [11.17, 9.82, 20.38], [13.22, 8.44, 20.89], [9.12, 7.02, 21.44], [11.15, 5.63, 21.78], [11.16, 8.22, 22.32], [-0.92, 2.34, 11.6]], "top_of_the_easiest_route_A": [[3.16, 2.96, 0.66], [1.23, 4.42, 1.05], [1.23, 1.7, 1.67], [-0.83, 3.09, 1.84], [2.9, 2.94, 22.71], [2.79, 5.34, 23.58], [-1.18, 4.05, 23.87], [0.8, 2.63, 23.99], [9.36, 2.96, 0.66], [7.43, 4.42, 1.05], [7.43, 1.7, 1.67], [5.36, 3.09, 1.84], [9.1, 2.94, 22.71], [8.98, 5.34, 23.58], [5.01, 4.05, 23.87], [6.99, 2.63, 23.99], [7.29, 6.82, 0.66], [5.36, 8.28, 1.05], [5.36, 5.57, 1.67], [3.3, 6.95, 1.84], [7.03, 6.8, 22.71], [6.92, 9.2, 23.58], [2.94, 7.92, 23.87], [4.93, 6.49, 23.99], [13.49, 6.82, 0.66], [11.56, 8.28, 1.05], [11.56, 5.57, 1.67], [9.49, 6.95, 1.84], [13.23, 6.8, 22.71], [13.11, 9.2, 23.58], [9.14, 7.92, 23.87], [11.12, 6.49, 23.99], [3.31, 4.54, 2.5], [1.27, 5.94, 3.01], [1.24, 3.45, 3.42], [-0.81, 4.78, 3.94], [-0.79, 2.33, 4.38], [3.33, 3.72, 4.89], [1.27, 5.09, 5.36], [1.27, 2.61, 5.81], [-0.79, 3.97, 6.31], [3.35, 5.38, 6.79], [1.3, 6.77, 7.26], [1.29, 4.27, 7.73], [1.29, 1.78, 8.19], [-0.77, 3.15, 8.7], [3.35, 4.57, 9.22], [1.31, 6.0, 9.6], [1.34, 3.44, 10.06], [-0.77, 4.89, 10.49], [3.27, 3.62, 11.68], [1.3, 5.11, 11.81], [-1.15, 4.81, 12.83], [0.73, 6.07, 13.84], [2.79, 4.61, 13.99], [-1.35, 3.18, 14.64], [0.72, 1.78, 15.18], [0.74, 4.28, 15.55], [2.82, 2.94, 16.09], [2.78, 5.39, 16.56], [-1.31, 4.01, 17.04], [0.77, 2.65, 17.54], [0.76, 5.12, 17.99], [2.84, 3.75, 18.49], [-1.28, 2.37, 19.0], [0.78, 0.97, 19.45], [0.79, 3.48, 19.94], [0.79, 5.96, 20.38], [2.86, 4.59, 20.9], [-1.23, 3.16, 21.44], [0.8, 1.77, 21.79], [0.82, 4.36, 22.33], [9.51, 4.54, 2.5], [7.47, 5.94, 3.01], [7.44, 3.45, 3.42], [5.39, 4.78, 3.95], [5.4, 2.33, 4.38], [9.53, 3.72, 4.89], [7.48, 5.09, 5.37], [7.47, 2.6, 5.81], [5.42, 3.97, 6.31], [9.56, 5.38, 6.82], [7.49, 6.77, 7.25], [7.5, 4.25, 7.74], [7.48, 1.79, 8.18], [5.44, 3.12, 8.7], [9.58, 4.58, 9.27], [7.51, 5.94, 9.54], [7.46, 3.46, 10.15], [5.39, 4.76, 10.52], [5.51, 2.36, 11.3], [9.35, 3.7, 11.68], [7.44, 5.38, 11.8], [5.02, 4.87, 12.84], [6.97, 3.41, 13.1], [6.88, 6.09, 13.9], [8.94, 4.68, 14.05], [4.86, 3.16, 14.58], [6.9, 1.81, 15.14], [6.92, 4.28, 15.57], [8.98, 2.94, 16.14], [8.99, 5.39, 16.58], [4.88, 4.0, 17.04], [6.94, 2.63, 17.54], [6.95, 5.1, 18.01], [9.02, 3.75, 18.51], [4.91, 2.36, 18.97], [6.97, 0.97, 19.44], [6.97, 3.46, 19.94], [6.99, 5.95, 20.38], [9.05, 4.59, 20.9], [4.96, 3.16, 21.43], [6.98, 1.76, 21.79], [7.01, 4.36, 22.33], [7.44, 8.41, 2.5], [5.4, 9.8, 3.01], [5.38, 7.31, 3.42], [3.33, 8.65, 3.96], [3.34, 6.2, 4.38], [7.46, 7.58, 4.89], [5.41, 8.95, 5.39], [5.41, 6.47, 5.82], [3.36, 7.84, 6.33], [7.48, 9.22, 6.81], [5.42, 10.6, 7.3], [5.45, 8.11, 7.79], [5.42, 5.62, 8.18], [3.37, 7.02, 8.73], [7.5, 8.4, 9.32], [5.48, 9.73, 9.72], [5.42, 7.18, 10.15], [3.45, 8.64, 10.61], [3.39, 6.23, 11.3], [6.3, 8.53, 11.88], [7.66, 10.25, 11.14], [2.83, 8.67, 12.88], [4.77, 7.26, 13.2], [4.87, 9.78, 13.65], [6.88, 8.48, 14.26], [2.77, 7.04, 14.69], [4.81, 5.65, 15.18], [4.85, 8.14, 15.61], [6.93, 6.8, 16.2], [6.94, 9.28, 16.62], [2.81, 7.87, 17.08], [4.87, 6.49, 17.56], [4.89, 8.98, 18.0], [6.96, 7.62, 18.53], [2.84, 6.22, 18.99], [4.9, 4.82, 19.45], [4.91, 7.33, 19.95], [4.93, 9.82, 20.37], [6.99, 8.45, 20.91], [2.89, 7.02, 21.44], [4.92, 5.62, 21.79], [4.95, 8.22, 22.33], [13.63, 8.4, 2.5], [11.59, 9.8, 3.01], [11.57, 7.31, 3.42], [9.52, 8.64, 3.95], [9.54, 6.2, 4.39], [13.65, 7.57, 4.9], [11.6, 8.95, 5.37], [11.6, 6.47, 5.83], [9.55, 7.84, 6.32], [13.66, 9.21, 6.81], [11.61, 10.62, 7.26], [11.62, 8.12, 7.76], [11.64, 5.62, 8.22], [9.56, 7.03, 8.73], [13.67, 8.38, 9.26], [11.66, 9.82, 9.6], [11.63, 7.21, 10.12], [9.63, 8.72, 10.55], [9.64, 6.27, 11.26], [13.65, 7.36, 11.68], [11.75, 8.89, 11.8], [8.78, 8.41, 12.73], [10.96, 7.2, 13.24], [11.04, 9.79, 13.82], [13.13, 8.42, 14.0], [8.98, 7.05, 14.74], [11.05, 5.65, 15.19], [11.08, 8.13, 15.62], [13.14, 6.78, 16.05], [13.13, 9.25, 16.52], [9.02, 7.88, 17.1], [11.09, 6.49, 17.55], [11.1, 8.99, 17.99], [13.16, 7.61, 18.46], [9.04, 6.22, 19.0], [11.1, 4.83, 19.45], [11.11, 7.34, 19.93], [11.12, 9.82, 20.37], [13.18, 8.44, 20.89], [9.09, 7.03, 21.43], [11.12, 5.63, 21.79], [11.15, 8.22, 22.32], [0.75, 3.19, 13.11]]}, "run_times": ["search for forms and paths on the learned potential PET-MAD, 16 runs (107 to 201 atoms): 2 to 5,005 s each on 8 vCPUs (AMD EPYC, Intel Xeon).", "search for forms and paths on the learned potential PET-MAD, 2 runs (199 to 201 atoms): 2,207 to 5,156 s each on 16 vCPUs (AMD EPYC, Intel Xeon).", "r²SCAN relaxations of forms, paths and saddles in the DFT code, 29 runs (199 to 201 atoms): 143 to 2,844 s each on 16 vCPUs (AMD EPYC, AMD EPYC 9755, Intel Xeon, Intel Xeon 6975P-C, Intel Xeon Platinum 8259CL, Intel Xeon Platinum 8488C).", "r²SCAN single point, with a search for lower electronic states, in the DFT code, 3 runs (200 atoms): 640 to 1,004 s each on 32 vCPUs (AMD EPYC, Intel Xeon 6975P-C).", "PBEsol stresses of the perfect crystal, for its lattice, in the DFT code (1 atoms): 4 s on 16 vCPUs (AMD EPYC).", "PBEsol single point, with a search for lower electronic states, in the DFT code, 10 runs (199 to 201 atoms): 31 to 42 s each on one H100.", "RPBE stresses of the perfect crystal, for its lattice, in the DFT code (1 atoms): 5 s on 16 vCPUs (AMD EPYC).", "RPBE single point, with a search for lower electronic states, in the DFT code, 9 runs (199 to 201 atoms): 32 to 45 s each on one H100.", "r²SCAN single point, with a search for lower electronic states, in the DFT code, 19 runs (107 to 201 atoms): 43 to 96 s each on one H100.", "RPBE single point, with a search for lower electronic states, in the DFT code (200 atoms): 35 s on one H200.", "r²SCAN relaxations of forms, paths and saddles in the DFT code, 8 runs (107 to 108 atoms): 97 to 443 s each on 8 vCPUs (AMD EPYC).", "r²SCAN single point, with a search for lower electronic states, in the DFT code, 4 runs (107 to 108 atoms): 30 to 36 s each on one H200.", "PBEsol single point, with a search for lower electronic states, in the DFT code, 5 runs (107 to 108 atoms): 311 to 351 s each on 8 vCPUs (AMD EPYC).", "RPBE single point, with a search for lower electronic states, in the DFT code, 5 runs (107 to 108 atoms): 339 to 349 s each on 8 vCPUs (AMD EPYC).", "r²SCAN single point, with a search for lower electronic states, in the DFT code (108 atoms): 371 s on 16 vCPUs (AMD EPYC)."]}